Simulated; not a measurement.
{"series": "Pairs of Mn on a site of Ga with a defect between the sites in wurtzite GaN, at the charge +2", "what_changes": "the partner", "about": "These values are gathered from the members' own records, and the series may have further members that aren't given here. A pair of members is compared in the methods that have both. The methods disagree on it if two put it in opposite orders, each by more than any stated margin, and it's otherwise too close to tell if one is within that margin. Signs are counted likewise. A percentage is null where the mean size is within the margin. Agreement between methods doesn't show that they're right.", "quantities": [{"quantity": "the relaxation volume with the Fermi level tied to the conduction band's edge, in Å³", "methods_and_checks": ["Plane-wave PAW DFT, from supercells' stresses, with each method on its own lattice. Against measurements, and as a share of their mean size, HSE06 missed the volumes of 12 dopants in Si, Ge, GaAs and diamond by 20% on average, the pressure shifts of 16 levels in Si, Ge, GaAs and InP by 19%, and the traceless dipoles of 6 defects in Si and diamond by 26%, with every clear sign right. Most of those levels' shifts are largely the band's own. No other host was checked, and so no oxide or nitride."], "members": [{"member": "an interstitial Be", "HSE06": 20.8, "DD-r²SCAN": 20.6, "r²SCAN": 20.4}, {"member": "an interstitial H", "note": "In the search this pair lay above its separated parts at every Fermi level, so it isn't bound, and would last only while they can't move.", "HSE06": 19.8, "DD-r²SCAN": 19.6, "r²SCAN": 19.2}, {"member": "an interstitial Li", "note": "In the search this pair lay above its separated parts at every Fermi level, so it isn't bound, and would last only while they can't move.", "HSE06": 17.6, "DD-r²SCAN": 17.5, "r²SCAN": 17.3}], "agreement": {"margin": 0.7, "all methods": {"on_each_member's_sign": {"agree": 3, "disagree": 0}, "on_each_pair's_order": {"agree": 3, "disagree": 0}}, "DD-r²SCAN against HSE06": {"on_each_member's_sign": {"agree": 3, "disagree": 0}, "on_each_pair's_order": {"agree": 3, "disagree": 0}, "mean_difference": -0.167, "mean_absolute_difference_as_percent_of_the_mean_size": 0.9, "mean_absolute_difference_in_changes_between_members_as_percent_of_their_mean_size": 3.1}, "r²SCAN against HSE06": {"on_each_member's_sign": {"agree": 3, "disagree": 0}, "on_each_pair's_order": {"agree": 3, "disagree": 0}, "mean_difference": -0.433, "mean_absolute_difference_as_percent_of_the_mean_size": 2.2, "mean_absolute_difference_in_changes_between_members_as_percent_of_their_mean_size": 9.4}}}]}